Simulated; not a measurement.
{"material": "R32 Ni₃S₂(10-11) on Amm2 BaTiO₃(100)", "family": "metals on semiconductors and insulators", "design": {"substrate": "BaTiO3 Amm2", "film": "Ni3S2", "fit": 1}, "method": "One abrupt interface between two stoichiometric slabs in vacuum, at 0 K, with the film strained to the substrate. Indices are on the axes of each space group's standard setting. Each crystal was relaxed beforehand in r²SCAN+rVV10 in VASP. The learned potential PET-MAD ranked its faces and endings, and with D3 chose the arrangement, and but for magnetic metals and some other magnets set the film's thinning and inner displacements and each slab's far face, which DFT holds as they are. r²SCAN+rVV10 in our DFT code (PAW, 480 eV, dipole correction) relaxed up to 6 Å on each side of the interface, and the same atoms of each slab alone, for up to three pairs of endings. The values are those of the pair with the highest work of separation less the cost of its two cuts, which is the potential's less what the bare slabs gain in DFT. Band edges are those of the unstrained bulk crystals in HSE06, plus any spin–orbit shift from r²SCAN in VASP, lined up by the atoms' potentials in each slab's middle, and followed to the interface along any field there.", "check_against_measurements": {"summary": "The barriers were compared with published measurements on 249 pairs, whatever face was measured and with a pair's two barriers related by its measured gap, and were 0.45 eV off for electrons and 0.53 for holes (root mean square), with the largest misses on wide gaps. Their differences between two substrates under one metal beat predicting none, though for electrons only narrowly without the gaps of over 5 eV, but those between two metals on one substrate didn't: they were 0.44 eV off against 0.38, though 70% of those measured at 0.2 eV or more had the right sign. The works were compared with those of 62 pairs, mostly from liquid drops on ceramics or glass and then raised by 28% (the median by which the solid metals' calculated surface energies exceed their liquids' measured surface tensions), and were 0.76 J/m² too high on average, most of all on nitrides, SiC and diamond, and their differences were worse than predicting none (1.04 against 0.54 J/m²). The dipole is unchecked. Where two metals' barriers were calculated to differ by 0.65 eV or more, the measured difference was typically a third of that, so a ranking of metals is the calculation's, and may not hold in real contacts. The 25 electron barriers that were calculated at 0.6 eV or less, with 1.5 eV or more for holes, were 0.5 eV too low on average. About a fifth of the library was added after this comparison: most of its magnets, ordered alloys and semimetals, every crystal of over 24 atoms, and those with Pr, Nd or a noble gas. Eleven electron barriers with those metals, seven of them Cr's, were then 0.77 eV off, or 0.43 without Cr on BN, which was 2.2 eV too low. Three more were stopped unfinished.", "properties": {"electron barrier": {"bar": "missed, with an error in a change of substrate of 0.63 eV, against a bar of 0.40 and 1.31 for predicting no change", "least_change_taken_as_resolved": "0.65 eV"}, "hole barrier": {"bar": "missed, with an error in a change of substrate of 0.80 eV, against a bar of 0.40 and 1.71 for predicting no change", "least_change_taken_as_resolved": "0.8 eV"}}, "failed": {"a barrier's change between two metals on one substrate": "an error of 0.44 eV, against a bar of 0.40 and 0.38 for predicting no change", "work of separation": "an error in a change of 1.04 J/m², against a bar of 0.45 and 0.54 for predicting no change"}}, "known_limit": "Against measurements of liquid metals on crystals with a gap, this method's works of separation did worse than predicting no change. They are those of ideal, clean faces, and can be many times the measured ones, above all on diamond, SiC and nitrides.", "warnings": ["Nothing tests how far the two crystals would react in time, or whether this interface could be grown. Other faces, endings or oxygen contents can give very different values."], "substrate": {"formula": "BaTiO3", "space_group": "Amm2", "lattice_lengths_A": [3.972, 5.668, 5.683], "face": "(100)", "cells_in_the_ending": 1, "outer_planes_before_relaxing": "TiO₂, BaO at 2.0 Å", "on_the_relaxed_bare_face": "each element's outermost atom lies at a depth of 0.0 Å for O, 0.1 Å for Ti and 1.9 Å for Ba", "hse06_gap_eV": 3.52, "r2scan_rvv10_gap_without_spin_orbit_coupling_eV": 2.44, "spin_orbit_coupling_included": true, "bare_ionisation_energy_eV": 7.5, "bare_electron_affinity_eV": 3.99}, "film": {"formula": "Ni3S2", "space_group": "R32", "lattice_lengths_A": [5.659, 5.659, 7.032], "face": "(10-11)", "cells_in_the_ending": 1, "outer_planes_before_relaxing": "NiS, Ni at 1.0 Å, NiS at 2.0 Å", "on_the_relaxed_bare_face": "each element's outermost atom lies at a depth of 0.0 Å for S and 0.1 Å for Ni", "note": "The lattice lengths are the unstrained crystal's, and the bare levels the strained film's.", "bare_work_function_eV": 4.69}, "fit": "1 cell of Ni₃S₂(10-11) on 1 of BaTiO₃(100), with [1-10-1] along [011], in 16.1 Å² and 40 atoms; the film is strained by +0.2% and −0.5% in the plane and +0.3% along its normal", "values": {"electron_barrier_eV": 0.58, "hole_barrier_eV": 2.93, "work_of_separation_J_per_m2": 1.13, "shortest_distance_across_A": 2.03, "interface_dipole_eV": 0.12}, "standard_errors": {}, "definitions": {"electron_barrier_eV": "The substrate's conduction edge less the Fermi level.", "hole_barrier_eV": "The Fermi level less the substrate's valence edge.", "work_of_separation_J_per_m2": "The energy to part the interface into two relaxed slabs, with the film still strained.", "shortest_distance_across_A": "The shortest distance between an atom of the substrate and one of the film.", "interface_dipole_eV": "How far joining raises the film's levels against the substrate's, from where a common vacuum level puts them."}, "search": ["the learned potential PET-MAD, with D3's dispersion, relaxed 32 placings of 2 pairs of endings, and has a work of separation of 1.27 J/m² for this one", "BaTiO₃ ends, before relaxing and in one cell of its face, in TiO₂, BaO at 2.0 Å", "Ni₃S₂ ends, before relaxing and in one cell of its face, in NiS, Ni at 1.0 Å, NiS at 2.0 Å", "Ni₃S₂ is chiral, and the search may have laid it in either hand"], "other_endings": ["in the same DFT with BaTiO₃ ending in BaO, TiO₂ at 2.0 Å, which ranks 0.20 J/m² behind: electron barrier 1.17 eV, hole barrier 2.35 eV, dipole +3.13 eV and work of separation 0.94 J/m², with a bare ionisation energy of 3.91 eV for BaTiO₃ and Ni–O nearest across (its joined cell's furthest atom, of Ni, moved 0.18 Å)"], "bonding": "shortest distance across 2.03 Å (Ni–O, the film's atom first); contacts within 1.17 times their covalent radii and 0.7 Å of both atoms' shortest: Ni–O 6.2 per nm² at 2.03 Å, S–Ti 6.2 per nm² at 2.57 Å", "structure": {"cell_A": [[4.013, 0.0, 0.0], [0.011, 4.013, 0.0], [0.0, 0.0, 43.2]], "symbols": "Ba O Ti O O Ba O Ti O O Ba O Ti O O Ba O Ti O O Ba O Ti O O Ni S Ni S Ni Ni S Ni S Ni Ni S Ni S Ni", "substrate_atoms": 25, "positions_from_the_learned_potential_A": [[0.02, 4.01, 6.6], [2.07, 2.06, 6.55], [1.98, 1.97, 8.44], [2.05, 0.07, 8.46], [0.07, 2.05, 8.46], [0.01, 0.0, 10.5], [2.07, 2.06, 10.49], [1.97, 1.97, 12.46], [2.06, 0.08, 12.46], [0.09, 2.06, 12.46], [0.01, 0.01, 14.44], [2.07, 2.06, 14.44], [1.97, 1.97, 16.43], [2.06, 0.08, 16.43], [0.09, 2.06, 16.43], [0.01, 0.01, 18.41], [2.07, 2.06, 18.41], [1.95, 1.96, 20.37], [2.06, 0.1, 20.41], [0.11, 2.06, 20.4], [4.01, 0.03, 22.41], [2.09, 2.06, 22.39], [1.91, 2.03, 24.29], [2.04, 0.05, 24.47], [0.15, 2.05, 24.23], [2.77, 0.83, 36.53], [0.76, 4.01, 36.65], [0.71, 1.99, 35.66], [2.7, 1.97, 34.63], [1.67, 3.96, 34.56], [2.74, 1.01, 32.62], [0.72, 0.01, 32.58], [0.72, 2.04, 31.6], [2.75, 2.03, 30.61], [1.75, 0.01, 30.57], [2.8, 1.06, 28.62], [0.81, 0.1, 28.53], [0.76, 2.12, 27.56], [2.76, 2.12, 26.71], [1.86, 0.1, 26.45]], "relaxed_positions_A": [[0.02, 4.01, 6.6], [2.07, 2.06, 6.55], [1.98, 1.97, 8.44], [2.05, 0.07, 8.46], [0.07, 2.05, 8.46], [0.01, 0.0, 10.5], [2.07, 2.06, 10.49], [1.97, 1.97, 12.46], [2.06, 0.08, 12.46], [0.09, 2.06, 12.46], [0.01, 0.01, 14.44], [2.07, 2.06, 14.44], [1.97, 1.97, 16.43], [2.06, 0.08, 16.43], [0.09, 2.06, 16.43], [0.01, 0.01, 18.41], [2.07, 2.06, 18.41], [1.96, 1.96, 20.39], [2.06, 0.09, 20.4], [0.1, 2.06, 20.39], [4.01, 0.01, 22.43], [2.09, 2.05, 22.38], [1.91, 2.0, 24.29], [2.02, 0.06, 24.46], [0.14, 2.05, 24.23], [2.79, 0.87, 36.55], [0.78, 4.04, 36.67], [0.72, 2.03, 35.68], [2.72, 2.0, 34.65], [1.69, 3.99, 34.58], [2.76, 1.04, 32.64], [0.74, 0.04, 32.6], [0.74, 2.07, 31.62], [2.76, 2.06, 30.64], [1.76, 0.04, 30.59], [2.8, 1.09, 28.65], [0.81, 0.11, 28.55], [0.75, 2.14, 27.59], [2.76, 2.14, 26.72], [1.83, 0.11, 26.49]], "largest_force_eV_per_A": 0.041}, "run_times": ["structure search with the learned potential PET-MAD and D3 (40 atoms): 247 s on 16 vCPUs (AMD EPYC).", "r²SCAN+rVV10 potentials and edges of a bulk crystal in our DFT code (5 atoms): 17 s on 16 vCPUs (Intel Xeon).", "HSE06 band edges of a bulk crystal in our DFT code (5 atoms): 19 s on 16 vCPUs (Intel Xeon).", "r²SCAN+rVV10 relaxation of a slab in our DFT code, 5 runs (15 to 40 atoms): 19 to 125 s each on 16 vCPUs (AMD EPYC, Intel Xeon).", "r²SCAN+rVV10 single point of a slab in our DFT code, 5 runs (15 to 40 atoms): 16 to 64 s each on 16 vCPUs (AMD EPYC)."]}